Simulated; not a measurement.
{"formula": "Cs2EuP4O12", "space_group": "I-4", "property": "orbital make-up of the electronic states", "method": {"name": "r²SCAN, with Löwdin's projections of the states", "program": "our DFT code", "known_error": "In our tests on 61 crystals, our DFT code and VASP agreed within 0.05 eV on a centre and 1 point on a share nine times in ten, but another choice of orbitals often changes a share by 10 to 60% of itself, and typically moves a centre by 0.1 eV, or by 0.3 for an early metal's d and 0.7 for a metal's p."}, "notes": ["Our DFT code projects the states on free atoms' orbitals, made orthogonal by Löwdin's method, and our own script averages over energy, so counts and shares are approximate.", "A shell's centre is the mean energy of the middle 80% of its filled states, over all its element's atoms, and its marks are the means around their 10% and 90% points. Its count includes its share of the bonds, so a formally empty shell has one too.", "Energies are from the valence-band top, and states are counted down to −12 eV, or −17 for Cs 5p. A shell may have gaps between its marks, so its centre is a mean and needn't be a level. Weight in a distant band can pull a mark far out, and the centre too.", "The shares of the highest filled and the lowest empty state are means over any states that are degenerate with them. Those within 0.3 eV can differ, since a flatter band nearby can outweigh that state.", "The empty d shell of Cs isn't projected on, so the other atoms' shares take in part of that weight.", "The d shell of Eu is wide enough to take in part of the neighbours' states, so its weight in the filled states can be too high.", "These states are calculated without spin–orbit coupling, which would split Cs 5p and Eu 4f.", "The remaining notes are on the crystal's structure and ground state.", "r²SCAN can make the volume of a compound of divalent Eu 5% too small.", "r²SCAN puts europium's filled 4f states too high, so the real gap may be much wider than r²SCAN's.", "r²SCAN can choose the wrong magnetic order, or give one to a crystal that really has none."], "caution": "Some of these results are doubtful; see the notes after them.", "structure": {"cell": {"a": 7.819, "c": 10.532}, "sites": [["Cs", "4e", 0, 0, 0.1742], ["Eu", "2c", 0, 0.5, 0.25], ["P", "8g", 0.1594, 0.205, 0.5245], ["O", "8g", 0.0397, 0.8147, 0.5659], ["O", "8g", 0.1413, 0.6804, 0.0565], ["O", "8g", 0.183, 0.7406, 0.3561]], "relaxed_in": "r²SCAN", "starting_structure": "a guess, made by putting other elements into another crystal's structure, and relaxing or resizing it with learned potentials"}, "values": {"filled_shells": {"Cs 5p": {"electrons_per_atom": 5.9, "centre_eV": -10.46, "lower_mark_eV": -11.2, "upper_mark_eV": -8.8}, "Eu 5d": {"electrons_per_atom": 0.7, "centre_eV": -8.18, "lower_mark_eV": -10.6, "upper_mark_eV": -5.6}, "Eu 4f": {"electrons_per_atom": 7.0, "centre_eV": -0.06, "lower_mark_eV": -0.1, "upper_mark_eV": 0.0}, "P 3p": {"electrons_per_atom": 0.8, "centre_eV": -8.87, "lower_mark_eV": -10.7, "upper_mark_eV": -6.3}, "O 2p": {"electrons_per_atom": 4.6, "centre_eV": -7.26, "lower_mark_eV": -10.1, "upper_mark_eV": -5.5}}, "shares_within_0.3_eV_of_the_valence_band_top_percent": {"Eu 4f": 99}, "shares_within_0.3_eV_of_the_conduction_band_bottom_percent": {"O 2p": 3, "the rest": 96}, "shares_of_the_highest_filled_state_percent": {"Eu 4f": 98, "O 2p": 1, "the rest": 1}, "shares_of_the_lowest_empty_state_percent": {"O 2p": 2, "the rest": 98}, "other_spins_edge_below_the_valence_band_top_eV": 5.37, "other_spins_edge_above_the_conduction_band_bottom_eV": 0.07, "top_and_bottom_have_opposite_spins": false}, "ground_state": {"method": "r²SCAN", "program": "our DFT code", "energy_above_hull_meV_per_atom": 18, "magnetic_order": "ferromagnetic", "kind_of_order_is_decided_in_this_method": false}, "notes_on_the_results": {"notes": ["What a shell has below the lowest energy that is counted, as in the 2s bands of N, O and F, is left out, so its count can be short. That limit may run through a band here, so the marks and centres of P 3p and O 2p may depend on it.", "The highest energy at which Cs 5p holds most of the states is −10.50 eV, with no empty range between that and the next filled states.", "The rest of the states lies in shells that aren't named, such as most elements' outer s, or in no orbital, as between the atoms. At the conduction-band bottom it is so large that the named shells are a poor description. Most metals' empty p shells aren't projected on, so their neighbours' counts and shares take in part of that weight.", "The remaining notes are on the crystal's structure and ground state.", "The magnetic order is undecided, since the lowest states are too close to rank with confidence. The spins lie 7.6 Å or more apart and hardly couple, so they would be paramagnetic at all but the lowest temperatures."]}, "run_times": {"this_property": ["Our DFT code, r²SCAN single point with density of states (19 atoms, 5×5×5 k-mesh, 10×10×10 k-mesh for the density of states, spin-polarised): 3.6 min on 16 vCPUs (Intel Xeon)."]}}